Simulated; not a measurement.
{"material": "Fm-3m CaF₂(111) on Pnma TlAgTe(001)", "family": "junctions of semiconductors and insulators", "design": {"substrate": "TlAgTe", "film": "CaF2", "fit": 1}, "method": "One abrupt interface between two stoichiometric slabs in vacuum, at 0 K, with the film strained to the substrate. Indices are on the axes of each space group's standard setting. Each crystal was relaxed beforehand in r²SCAN+rVV10 in VASP. The learned potential PET-MAD ranked its faces and endings, and with D3 chose the arrangement, and but for magnetic metals and some other magnets set the film's thinning and inner displacements and each slab's far face, which DFT holds as they are. r²SCAN+rVV10 in our DFT code (PAW, 480 eV, dipole correction) relaxed up to 6 Å on each side of the interface, and the same atoms of each slab alone, for up to three pairs of endings. The values are those of the pair with the highest work of separation less the cost of its two cuts, which is the potential's less what the bare slabs gain in DFT. Band edges are those of the unstrained bulk crystals in HSE06, plus any spin–orbit shift from r²SCAN in VASP, lined up by the atoms' potentials in each slab's middle, and followed to the interface along any field there.", "check_against_measurements": {"summary": "The valence offsets were compared with published measurements on 103 pairs, whatever face was measured, and the conduction offsets on 40, many of them derived from measured gaps. They were 0.91 and 0.93 eV off (root mean square). Half of the valence offsets were within 0.38 eV, but 19 missed by over 1 eV, and the worst by 3.9 eV. Sorted afterwards, those with a face that is said to be made neutral by a partly filled plane, or with a warning of a field, did no better than predicting no change, and those with a gap of over 6 eV were about 1.2 eV off. The work and the dipole are unchecked. About a fifth of the library was added after this comparison: most of its magnets, ordered alloys and semimetals, every crystal of over 24 atoms, and those with Pr, Nd or a noble gas.", "properties": {"valence offset": {"bar": "missed, with a mean error in a change of 0.92 eV, against a bar of 0.35 and 1.76 for predicting no change", "least_change_taken_as_resolved": "0.95 eV"}, "conduction offset": {"bar": "missed, with a mean error in a change of 0.70 eV, against a bar of 0.35 and 1.42 for predicting no change", "least_change_taken_as_resolved": "0.95 eV"}}}, "known_limit": "Our DFT code often warns that a k-mesh, which is shifted off Γ, lacks the crystal's symmetry. For 107 bulk crystals with that warning, the HSE06 gaps were within 0.1 eV of VASP's. Its effect on the slabs is untested.", "warnings": ["Spin–orbit coupling may close or invert TlAgTe's gap, which these edges don't allow for, so they may be out by a few tenths of an eV.", "Nothing tests how far the two crystals would react in time, or whether this interface could be grown. Other faces, endings or oxygen contents can give very different values."], "substrate": {"formula": "TlAgTe", "space_group": "Pnma", "lattice_lengths_A": [8.725, 4.876, 7.83], "face": "(001)", "cells_in_the_ending": 1, "outer_planes_before_relaxing": "Tl, AgTe at 0.6 Å, AgTe at 2.1 Å, Tl at 2.7 Å", "on_the_relaxed_bare_face": "each element's outermost atom lies at a depth of 0.0 Å for Tl, 0.7 Å for Te and 1.6 Å for Ag", "hse06_gap_eV": 0.88, "r2scan_rvv10_gap_without_spin_orbit_coupling_eV": 0.83, "spin_orbit_coupling_included": true, "bare_ionisation_energy_eV": 4.49, "bare_electron_affinity_eV": 3.61}, "film": {"formula": "CaF2", "space_group": "Fm-3m", "lattice_lengths_A": [5.427, 5.427, 5.427], "face": "(111)", "cells_in_the_ending": 1, "outer_planes_before_relaxing": "F, Ca at 0.8 Å, F at 1.6 Å", "on_the_relaxed_bare_face": "each element's outermost atom lies at a depth of 0.0 Å for F and 0.8 Å for Ca", "note": "The lattice lengths are the unstrained crystal's, and the bare levels the strained film's.", "hse06_gap_eV": 9.49, "r2scan_rvv10_gap_without_spin_orbit_coupling_eV": 7.94, "spin_orbit_coupling_included": false, "bare_ionisation_energy_eV": 9.84, "bare_electron_affinity_eV": 0.34}, "fit": "7 cells of CaF₂(111) on 2 of TlAgTe(001), with [12-3] along [010], in 85.1 Å² and 198 atoms; the film is strained by −0.8% and −4.0% in the plane and +2.5% along its normal", "values": {"valence_offset_eV": -5.32, "conduction_offset_eV": 3.29, "work_of_separation_J_per_m2": 0.23, "shortest_distance_across_A": 2.83, "interface_dipole_eV": 0.02, "alignment": "straddling (type I), with the lower conduction edge in TlAgTe and the higher valence edge in TlAgTe"}, "standard_errors": {"valence_offset_eV": 0.01, "conduction_offset_eV": 0.01, "interface_dipole_eV": 0.13, "shortest_distance_across_A": 0.04}, "definitions": {"valence_offset_eV": "The film's valence edge less the substrate's.", "conduction_offset_eV": "The film's conduction edge less the substrate's.", "work_of_separation_J_per_m2": "The energy to part the interface into two relaxed slabs, with the film still strained.", "shortest_distance_across_A": "The shortest distance between an atom of the substrate and one of the film.", "interface_dipole_eV": "How far joining raises the film's levels against the substrate's, from where a common vacuum level puts them.", "standard_errors": "Rough allowances for tied endings, a field in a slab, charge in r²SCAN's bands or a semimetal's gap on the k-mesh. They aren't statistical, and leave out the method's own error."}, "search": ["the learned potential PET-MAD, with D3's dispersion, relaxed 48 placings of 3 pairs of endings, and has a work of separation of 0.30 J/m² for this one", "TlAgTe ends, before relaxing and in one cell of its face, in Tl, AgTe at 0.6 Å, AgTe at 2.1 Å, Tl at 2.7 Å", "CaF₂ ends, before relaxing and in one cell of its face, in F, Ca at 0.8 Å, F at 1.6 Å"], "other_endings": ["in the same DFT with TlAgTe ending in AgTe, Tl at 0.7 Å, Tl at 1.9 Å, AgTe at 2.5 Å, which ranks 0.04 J/m² behind: valence offset −5.31 eV, conduction offset +3.31 eV, dipole −0.23 eV and work of separation 0.23 J/m², with a bare ionisation energy of 4.76 eV for TlAgTe and F–Ag nearest across (its joined cell's furthest atom, of Ag, moved 1.04 Å)", "in the same DFT with TlAgTe ending in Tl, AgTe at 1.8 Å, which ranks 0.05 J/m² behind: valence offset −5.51 eV, conduction offset +3.10 eV, dipole −0.01 eV and work of separation 0.17 J/m², with a bare ionisation energy of 4.34 eV for TlAgTe and F–Tl nearest across (its joined cell's furthest atom, of Ag, moved 1.20 Å)", "another pair of endings ties with the first, in this ranking or in the potential's alone, so its values could have come first"], "bonding": "shortest distance across 2.83 Å (F–Tl, the film's atom first); contacts within 1.17 times their covalent radii and 0.7 Å of both atoms' shortest: none", "structure": {"cell_A": [[-9.752, 0.0, 0.0], [-4.876, -8.725, 0.0], [0.0, 0.0, 56.0]], "symbols": "Tl Te Ag Ag Te Tl Tl Te Ag Ag Te Tl Tl Te Ag Ag Te Tl Tl Te Ag Ag Te Tl Tl Te Ag Ag Te Tl Tl Te Ag Ag Te Tl Tl Te Ag Ag Te Tl Tl Te Ag Ag Te Tl Tl Te Ag Ag Te Tl Tl Te Ag Ag Te Tl Tl Te Ag Ag Te Tl Tl Te Ag Ag Te Tl F Ca F F Ca F F Ca F F Ca F F Ca F F Ca F F Ca F F Ca F F Ca F F Ca F F Ca F F Ca F F Ca F F Ca F F Ca F F Ca F F Ca F F Ca F F Ca F F Ca F F Ca F F Ca F F Ca F F Ca F F Ca F F Ca F F Ca F F Ca F F Ca F F Ca F F Ca F F Ca F F Ca F F Ca F F Ca F F Ca F F Ca F F Ca F F Ca F F Ca F F Ca F F Ca F", "substrate_atoms": 72, "positions_from_the_learned_potential_A": [[-6.09, -4.09, 6.52], [-8.53, -2.11, 7.27], [-8.52, -8.2, 8.19], [-6.09, -1.27, 8.75], [-6.09, -6.95, 8.81], [-8.53, -4.53, 9.62], [-8.53, -0.23, 11.02], [-6.09, -2.72, 11.26], [-6.09, -5.88, 11.43], [-8.53, -2.94, 12.76], [-8.53, -5.98, 12.94], [-6.09, -8.62, 13.49], [-6.09, -4.25, 14.67], [-8.53, -1.61, 15.22], [-8.53, -7.3, 15.4], [-6.09, -1.43, 16.68], [-6.09, -7.11, 16.85], [-8.53, -4.47, 17.4], [-8.53, -0.11, 18.59], [-6.09, -2.75, 19.14], [-6.09, -5.79, 19.31], [-8.53, -2.94, 20.59], [-8.53, -5.98, 20.77], [-6.09, -8.62, 21.32], [-6.09, -4.25, 22.5], [-8.53, -1.61, 23.05], [-8.53, -7.3, 23.23], [-6.1, -1.58, 24.53], [-6.1, -7.09, 24.72], [-8.53, -4.61, 25.04], [-8.54, -0.12, 26.38], [-6.1, -2.63, 27.11], [-6.12, -5.63, 27.27], [-8.55, -3.8, 27.85], [-8.58, -6.44, 28.67], [-6.16, -8.49, 29.44], [-10.97, -4.09, 6.52], [-3.65, -2.11, 7.27], [-13.4, -8.2, 8.19], [-1.22, -1.27, 8.75], [-10.96, -6.95, 8.81], [-3.65, -4.53, 9.62], [-3.66, -0.23, 11.02], [-10.97, -2.72, 11.26], [-10.97, -5.88, 11.43], [-3.66, -2.94, 12.76], [-3.66, -5.98, 12.94], [-10.97, -8.62, 13.49], [-10.97, -4.25, 14.67], [-3.66, -1.61, 15.22], [-13.41, -7.3, 15.4], [-1.22, -1.43, 16.68], [-10.97, -7.11, 16.85], [-3.66, -4.47, 17.4], [-3.66, -0.11, 18.59], [-10.97, -2.75, 19.14], [-10.97, -5.79, 19.31], [-3.66, -2.94, 20.59], [-3.66, -5.98, 20.77], [-10.97, -8.62, 21.32], [-10.97, -4.25, 22.5], [-3.66, -1.61, 23.05], [-13.41, -7.3, 23.23], [-1.22, -1.54, 24.55], [-10.97, -7.07, 24.72], [-3.67, -4.6, 25.04], [-3.67, -0.14, 26.37], [-10.96, -2.54, 27.17], [-11.02, -5.6, 27.27], [-3.63, -3.77, 27.85], [-3.7, -6.4, 28.72], [-11.06, -8.47, 29.27], [-13.83, -7.78, 49.48], [-11.74, -7.36, 48.62], [-7.55, -0.71, 47.79], [-11.76, -7.38, 46.25], [-7.58, -0.73, 45.43], [-13.83, -7.78, 44.6], [-7.61, -0.74, 43.03], [-13.86, -7.8, 42.21], [-11.76, -7.37, 41.39], [-13.87, -7.81, 39.82], [-11.77, -7.38, 39.0], [-7.58, -0.73, 38.17], [-11.79, -7.4, 36.58], [-7.61, -0.74, 35.81], [-13.87, -7.79, 34.93], [-7.63, -0.76, 33.39], [-13.88, -7.8, 32.6], [-11.74, -7.45, 31.68], [-8.26, -2.8, 49.48], [-6.16, -2.38, 48.62], [-6.85, -4.45, 47.79], [-6.19, -2.39, 46.25], [-6.88, -4.47, 45.43], [-8.26, -2.8, 44.6], [-6.91, -4.48, 43.03], [-8.29, -2.81, 42.21], [-6.19, -2.39, 41.39], [-8.3, -2.82, 39.82], [-6.2, -2.4, 39.0], [-6.88, -4.47, 38.17], [-6.22, -2.42, 36.59], [-6.9, -4.48, 35.79], [-8.28, -2.82, 34.93], [-6.91, -4.49, 33.36], [-8.3, -2.82, 32.58], [-6.21, -2.38, 31.66], [-5.47, -0.3, 49.48], [-8.25, -8.61, 48.62], [-4.06, -1.96, 47.79], [-8.28, -8.63, 46.25], [-4.09, -1.97, 45.43], [-5.48, -0.3, 44.6], [-4.12, -1.99, 43.03], [-5.5, -0.32, 42.21], [-8.28, -8.62, 41.39], [-5.52, -0.33, 39.82], [-8.29, -8.63, 39.0], [-4.1, -1.97, 38.17], [-8.31, -8.64, 36.59], [-4.12, -2.0, 35.82], [-5.5, -0.33, 34.96], [-4.14, -2.04, 33.4], [-5.5, -0.37, 32.66], [-8.31, -8.7, 31.65], [-4.77, -4.04, 49.48], [-2.68, -3.62, 48.62], [-3.37, -5.7, 47.79], [-2.71, -3.64, 46.25], [-3.4, -5.71, 45.43], [-4.78, -4.04, 44.6], [-3.43, -5.73, 43.03], [-4.81, -4.06, 42.21], [-2.7, -3.64, 41.39], [-4.82, -4.07, 39.82], [-2.72, -3.64, 39.0], [-3.4, -5.71, 38.17], [-2.73, -3.67, 36.59], [-3.42, -5.73, 35.79], [-4.8, -4.08, 34.92], [-3.44, -5.75, 33.34], [-4.82, -4.09, 32.53], [-2.73, -3.64, 31.67], [-1.99, -1.55, 49.48], [-9.65, -1.13, 48.62], [-10.33, -3.2, 47.79], [-9.67, -1.15, 46.25], [-10.36, -3.22, 45.43], [-1.99, -1.55, 44.6], [-10.39, -3.24, 43.03], [-2.02, -1.57, 42.21], [-9.67, -1.14, 41.39], [-2.03, -1.57, 39.82], [-9.68, -1.15, 39.0], [-10.37, -3.22, 38.17], [-9.71, -1.16, 36.58], [-10.38, -3.24, 35.8], [-2.03, -1.57, 34.95], [-10.4, -3.23, 33.39], [-2.04, -1.61, 32.62], [-9.7, -1.14, 31.63], [-11.04, -5.29, 49.48], [-8.95, -4.87, 48.62], [-9.64, -6.94, 47.79], [-8.98, -4.89, 46.25], [-9.67, -6.96, 45.43], [-11.05, -5.29, 44.6], [-9.69, -6.97, 43.03], [-11.07, -5.31, 42.21], [-8.97, -4.88, 41.39], [-11.09, -5.31, 39.82], [-8.99, -4.89, 39.0], [-9.67, -6.96, 38.17], [-9.0, -4.91, 36.58], [-9.69, -6.97, 35.8], [-11.08, -5.3, 34.92], [-9.72, -7.0, 33.37], [-11.09, -5.3, 32.56], [-9.02, -4.85, 31.74], [-7.56, -6.53, 49.48], [-5.47, -6.12, 48.62], [-6.15, -8.19, 47.79], [-5.49, -6.13, 46.25], [-6.18, -8.21, 45.43], [-7.56, -6.54, 44.6], [-6.21, -8.22, 43.03], [-7.59, -6.55, 42.21], [-5.49, -6.13, 41.39], [-7.61, -6.56, 39.82], [-5.5, -6.14, 39.0], [-6.19, -8.21, 38.17], [-5.52, -6.15, 36.58], [-6.22, -8.22, 35.79], [-7.59, -6.55, 34.92], [-6.24, -8.25, 33.36], [-7.64, -6.55, 32.56], [-5.56, -6.21, 31.67]], "relaxed_positions_A": [[-6.09, -4.09, 6.52], [-8.53, -2.11, 7.27], [-8.52, -8.2, 8.19], [-6.09, -1.27, 8.75], [-6.09, -6.95, 8.81], [-8.53, -4.53, 9.62], [-8.53, -0.23, 11.02], [-6.09, -2.72, 11.26], [-6.09, -5.88, 11.43], [-8.53, -2.94, 12.76], [-8.53, -5.98, 12.94], [-6.09, -8.62, 13.49], [-6.09, -4.25, 14.67], [-8.53, -1.61, 15.22], [-8.53, -7.3, 15.4], [-6.09, -1.43, 16.68], [-6.09, -7.11, 16.85], [-8.53, -4.47, 17.4], [-8.53, -0.11, 18.59], [-6.09, -2.75, 19.14], [-6.09, -5.79, 19.31], [-8.53, -2.94, 20.59], [-8.53, -5.98, 20.77], [-6.09, -8.62, 21.32], [-6.09, -4.25, 22.5], [-8.53, -1.61, 23.05], [-8.53, -7.3, 23.23], [-6.09, -1.67, 24.53], [-6.1, -7.09, 24.72], [-8.53, -4.6, 25.01], [-8.53, -0.15, 26.34], [-6.11, -2.64, 27.14], [-6.1, -5.68, 27.26], [-8.55, -3.84, 27.83], [-8.54, -6.43, 28.73], [-6.11, -8.52, 29.27], [-10.97, -4.09, 6.52], [-3.65, -2.11, 7.27], [-13.4, -8.2, 8.19], [-1.22, -1.27, 8.75], [-10.96, -6.95, 8.81], [-3.65, -4.53, 9.62], [-3.66, -0.23, 11.02], [-10.97, -2.72, 11.26], [-10.97, -5.88, 11.43], [-3.66, -2.94, 12.76], [-3.66, -5.98, 12.94], [-10.97, -8.62, 13.49], [-10.97, -4.25, 14.67], [-3.66, -1.61, 15.22], [-13.41, -7.3, 15.4], [-1.22, -1.43, 16.68], [-10.97, -7.11, 16.85], [-3.66, -4.47, 17.4], [-3.66, -0.11, 18.59], [-10.97, -2.75, 19.14], [-10.97, -5.79, 19.31], [-3.66, -2.94, 20.59], [-3.66, -5.98, 20.77], [-10.97, -8.62, 21.32], [-10.97, -4.25, 22.5], [-3.66, -1.61, 23.05], [-13.41, -7.3, 23.23], [-1.22, -1.64, 24.54], [-10.97, -7.07, 24.73], [-3.67, -4.6, 25.03], [-3.67, -0.17, 26.34], [-10.97, -2.58, 27.18], [-11.0, -5.65, 27.28], [-3.64, -3.79, 27.84], [-3.68, -6.39, 28.74], [-11.02, -8.48, 29.19], [-13.82, -7.78, 49.43], [-11.73, -7.36, 48.58], [-7.54, -0.71, 47.74], [-11.76, -7.38, 46.2], [-7.57, -0.72, 45.38], [-13.83, -7.78, 44.55], [-7.6, -0.74, 42.98], [-13.86, -7.8, 42.16], [-11.76, -7.37, 41.34], [-13.87, -7.8, 39.77], [-11.77, -7.38, 38.95], [-7.58, -0.73, 38.12], [-11.79, -7.39, 36.56], [-7.61, -0.74, 35.75], [-13.87, -7.79, 34.91], [-7.64, -0.75, 33.38], [-13.89, -7.8, 32.54], [-11.75, -7.44, 31.72], [-8.25, -2.79, 49.43], [-6.16, -2.38, 48.58], [-6.85, -4.45, 47.74], [-6.19, -2.39, 46.2], [-6.88, -4.46, 45.38], [-8.26, -2.8, 44.55], [-6.91, -4.48, 42.98], [-8.29, -2.81, 42.16], [-6.18, -2.39, 41.34], [-8.3, -2.82, 39.77], [-6.2, -2.4, 38.95], [-6.88, -4.46, 38.12], [-6.22, -2.41, 36.57], [-6.9, -4.49, 35.73], [-8.29, -2.81, 34.92], [-6.92, -4.49, 33.36], [-8.31, -2.82, 32.55], [-6.22, -2.39, 31.69], [-5.47, -0.3, 49.43], [-8.25, -8.61, 48.58], [-4.06, -1.95, 47.74], [-8.28, -8.62, 46.2], [-4.09, -1.97, 45.38], [-5.47, -0.3, 44.55], [-4.12, -1.99, 42.98], [-5.5, -0.32, 42.16], [-8.27, -8.62, 41.34], [-5.51, -0.33, 39.77], [-8.29, -8.63, 38.95], [-4.09, -1.97, 38.12], [-8.31, -8.64, 36.57], [-4.12, -2.0, 35.76], [-5.5, -0.33, 34.94], [-4.14, -2.03, 33.39], [-5.51, -0.36, 32.62], [-8.32, -8.7, 31.69], [-4.77, -4.04, 49.43], [-2.68, -3.62, 48.58], [-3.36, -5.69, 47.74], [-2.71, -3.64, 46.2], [-3.39, -5.71, 45.38], [-4.78, -4.04, 44.55], [-3.42, -5.73, 42.98], [-4.8, -4.06, 42.16], [-2.7, -3.63, 41.34], [-4.82, -4.06, 39.77], [-2.71, -3.64, 38.95], [-3.4, -5.71, 38.12], [-2.73, -3.66, 36.57], [-3.42, -5.73, 35.74], [-4.8, -4.07, 34.91], [-3.45, -5.74, 33.34], [-4.83, -4.09, 32.49], [-2.73, -3.63, 31.69], [-1.98, -1.55, 49.43], [-9.64, -1.13, 48.58], [-10.33, -3.2, 47.74], [-9.67, -1.15, 46.2], [-10.36, -3.22, 45.38], [-1.99, -1.55, 44.55], [-10.39, -3.23, 42.98], [-2.02, -1.56, 42.16], [-9.67, -1.14, 41.34], [-2.03, -1.57, 39.77], [-9.68, -1.15, 38.95], [-10.36, -3.22, 38.12], [-9.7, -1.16, 36.56], [-10.39, -3.24, 35.75], [-2.03, -1.56, 34.93], [-10.42, -3.23, 33.39], [-2.05, -1.6, 32.57], [-9.7, -1.15, 31.66], [-11.04, -5.29, 49.43], [-8.95, -4.87, 48.58], [-9.63, -6.94, 47.74], [-8.97, -4.88, 46.2], [-9.66, -6.96, 45.38], [-11.04, -5.29, 44.55], [-9.69, -6.97, 42.98], [-11.07, -5.3, 42.16], [-8.97, -4.88, 41.34], [-11.08, -5.31, 39.77], [-8.98, -4.89, 38.95], [-9.67, -6.96, 38.12], [-9.0, -4.9, 36.56], [-9.69, -6.97, 35.74], [-11.08, -5.3, 34.9], [-9.72, -7.0, 33.37], [-11.1, -5.3, 32.52], [-9.03, -4.84, 31.77], [-7.56, -6.53, 49.43], [-5.46, -6.11, 48.58], [-6.15, -8.19, 47.74], [-5.49, -6.13, 46.2], [-6.18, -8.2, 45.38], [-7.56, -6.53, 44.55], [-6.21, -8.22, 42.98], [-7.59, -6.55, 42.16], [-5.49, -6.13, 41.34], [-7.6, -6.56, 39.77], [-5.5, -6.13, 38.95], [-6.18, -8.2, 38.12], [-5.52, -6.15, 36.57], [-6.22, -8.21, 35.74], [-7.59, -6.55, 34.9], [-6.24, -8.24, 33.36], [-7.65, -6.55, 32.49], [-5.56, -6.18, 31.71]], "largest_force_eV_per_A": 0.032}, "run_times": ["structure search with the learned potential PET-MAD and D3 (198 atoms): 499 s on 16 vCPUs (AMD EPYC).", "r²SCAN+rVV10 potentials and edges of a bulk crystal in our DFT code, 2 runs (3 to 12 atoms): 9 to 13 s each on 16 vCPUs (AMD EPYC, Intel Xeon).", "HSE06 band edges of a bulk crystal in our DFT code, 2 runs (3 to 12 atoms): 5 to 20 s each on 16 vCPUs (AMD EPYC, Intel Xeon).", "r²SCAN+rVV10 relaxation of a slab in our DFT code, 7 runs (72 to 198 atoms): 93 to 1,459 s each on 16 vCPUs (AMD EPYC, Intel Xeon).", "r²SCAN+rVV10 single point of a slab in our DFT code, 3 runs (198 atoms): 306 to 440 s each on 60 vCPUs (AMD EPYC, Intel Xeon).", "r²SCAN+rVV10 single point of a slab in our DFT code, 4 runs (72 to 126 atoms): 167 to 194 s each on 16 vCPUs (AMD EPYC, Intel Xeon)."]}